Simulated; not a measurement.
{"film": "amorphous In–Ga–Zn oxide (In:Ga:Zn = 1:3:2)", "defect": "an added O₂ molecule", "series": "O₂ molecules in amorphous In–Ga–Zn oxide (In:Ga:Zn = 1:3:2), from site to site", "method": "Plane-wave PAW DFT in our DFT code, at the one k-point (¼, ¼, ¼) and at the film's own fixed lattice. r²SCAN found the structures, with the middle of a smooth cutoff at 330 eV in the searches and then at 540 eV. HSE06, DD-PBE0 and HISS are single points at those structures, at 510 eV. DD-PBE0 has 1/ε∞ = 0.294 of exact exchange, by the film's calculated ε∞, and HISS is a double range-separated hybrid. An even number of electrons was relaxed without spin, and then tested for a lower magnetic state in r²SCAN, but not in the hybrids. \"HSE06, relaxed\" is no single point, but has each structure converged again in HSE06. At each charge DFT relaxed starting structures about the site. Where a first round of those gave a form of the wanted sort, with an even number of electrons, a learned potential proposed more. The lowest form of that sort was taken, which needn't be the lowest in the cell. Where hops were searched, it then settled, step by step, into any lower minimum that it reaches with its charge kept, either over less than 0.2 eV or, if that minimum is no hop away, by a way no higher than its lowest hop. The film wasn't annealed about it. The two added O stay bonded: as a molecule at 0, a superoxide at −1 and a peroxide at −2. Unlike other even forms, the molecule was relaxed with spin, as a triplet, and has to keep at least 1.4 of its spin of 2 on its own atoms. Two separate added O may lie lower, and so may the charge −4, as two oxide ions. The first starts lay within about 3.5 Å of the chosen O, and were followed wherever they relaxed to. No dispersion correction was added, which would lower a molecule's energy in the film. Its turning and rattling are treated as harmonic vibrations, which is crude in a wide void. A hop moves the defect by over 1.5 Å, or changes which anions are bonded to each other. It keeps its charge all the way, and in r²SCAN has a barrier back of at least 0.15 eV. Ways on which the charge leaves for a band weren't aimed at, and don't count. A hop may only cross the void that it's in, and leaving that can take several times as much, so the lowest doesn't show how mobile it is. It starts beside its cell's widest void, so the barriers to leaving that are probably higher than those between narrower places. Only the triplet's moves to other voids were aimed at, and at most sites only to those in which the molecule has at least 1.6 of its spin. That shuts out narrow voids, and any where it shares its spin with the film's O. A way counts if it keeps 1.4 at every minimum, though it may have less at a saddle. Splitting, or bonding to the film's O as a singlet, may be easier. A hop's barrier is r²SCAN's highest saddle over the start, with no zero-point energy or correction for images. Where it has several, those within 0.1 eV of that one were tested too, and some lower ones, as where its prefactor is large. Its rate adds the waiting time over any of them that lengthens the wait by a quarter or more in some method. An untested one may still be the slowest. A rate is along that one way, and counts no time in any minimum but the start. A hop's end may fall further. A single hop may be undone, so these aren't the activation energies of diffusion. Climbing-image nudged elastic bands (NEBs) ran towards the likeliest neighbouring minima. A saddle was sought at each hump, and any that converged was relaxed down both sides, until saddles, or NEBs with no hump, joined the two ends, or a few rounds had run. The lowest hops found are given, with each sort of end in turn. Rates are from harmonic transition-state theory with quantum modes and no thermal expansion, times Skodje and Truhlar's tunnelling factor for a parabolic barrier. A prefactor is one saddle's rate divided by exp(−barrier/kT), so it includes the zero-point energy, which the barrier leaves out. Every method's rate has r²SCAN's prefactor, in which any other mode within 15 cm⁻¹ of zero counts as 15. The modes are the whole cell's, at the lower cutoff. Structures and charges are r²SCAN's. A way that was still unjoined after a few rounds of NEBs was dropped, unless those put it under every joined hop, in which case more were run. In, Ga and Zn count as bonded to O, F or N within 2.65, 2.35 and 2.5 Å, and to Cl within 0.35 more. Two anions are bonded within 2.1 Å, or 2.3 with Cl. A metal's count of O leaves out an added O₂. Its bond to O is broken or made if it passes that length by 0.15 Å on both sides.", "film's_making": "The film is modelled by 8 cubic, periodic and stoichiometric cells of 168 atoms, with no surface and no hydrogen of their own. A learned potential cooled each from a melt, at 10 K/ps from 1,900 to 700 K, at no pressure. r²SCAN relaxed the cells to zero pressure, though a cube keeps a shear stress of about 1 GPa, and aged them: it put a vacancy (neutral, and +2) or a proton at each O, or a hydride beside each metal atom, relaxed, undid that and relaxed again, and kept any form that was over 0.04 eV lower with no O–O or metal–metal bond. A wider search can still find lower ones. A sputtered or ALD film isn't made so, and its structure may differ.", "known_errors": "At 14 sites of seven such defects in two compositions, r²SCAN's search was repeated with about twice the starts and paths. Two, of F and Cl in an O's place, found lower starts and hadn't ended. Of the others' 14 lowest barriers, eight stayed within 0.05 eV, and six fell, by 3 to 23%, so a lower hop is often missed. Converged again in cells four times as large, in r²SCAN at the lower cutoff, 13 barriers moved by 0.06 eV (root mean square; 4% of their mean), and one of them by about 20%. Another, which moves 26 atoms, didn't converge there. At the same structures, 94 r²SCAN barriers, none of them O₂'s, differed in VASP by 0.05 eV (root mean square; 4% of their mean), and the oxide ion's by 9%. Against the RPA at the same structures, 131 barriers of F, Cl, N₂ and the oxide ion differed by 8% in r²SCAN, 4% in HSE06, 5% in DD-PBE0 and 14% in HISS (root mean squares, over their mean of 1.3 eV). These defects' prefactors weren't tested, and nor was the harmonic approximation.", "lab_check": "We know of no measured barrier or rate that is surely this defect's, so these values are unchecked.", "cell": {"atoms": "In12 Ga36 Zn24 O96", "side_Å": 12.92, "film's_density_g/cm³": 5.48}, "site": "cell 4, site 124, an O that was chosen beside its cell's widest void", "charges": [{"charge": "0", "start": {"it_is": "a triplet O₂ molecule", "bonds": ["O–O at 1.203 Å"], "its_anions": [{"atom": "O", "its_metals_(and_how_many_O_each_has)": "none", "Bader_charge_e": -0.07, "spin": 0.92}, {"atom": "O", "its_metals_(and_how_many_O_each_has)": "none", "Bader_charge_e": -0.04, "spin": 0.92}]}, "other_charges'_lowest_forms,_with_electrons_at_the_conduction_edge": {"−1": {"away_Å": 5.1, "over_this_start,_with_that_move_but_no_barrier_eV": {"r²SCAN": -0.02, "HSE06": -0.25, "DD-PBE0": -0.74, "HISS": -0.76, "HSE06, relaxed": -0.28}}, "−2": {"away_Å": 4.0, "over_this_start,_with_that_move_but_no_barrier_eV": {"r²SCAN": -0.26, "HSE06": -0.69, "DD-PBE0": -1.65, "HISS": -1.56, "HSE06, relaxed": -0.76}}}, "search": "12 relaxations at neighbouring places, 8 NEBs and 11 saddles, some of which may be the same", "hops": [{"hop": "O₂ moves to another place", "its_move_Å": 5.3, "saddles_on_the_way": 1, "film's_change": {"furthest_move": "O by 5.50 Å", "move_over_0.5_Å": "3 O", "bonds_broken": "1 Ga–O"}, "saddle": {"its_unstable_mode_moves_most": "O", "bonds": ["O–O at 1.239 Å"], "its_anions": [{"atom": "O", "its_metals_(and_how_many_O_each_has)": "none", "Bader_charge_e": -0.09, "spin": 0.87}, {"atom": "O", "its_metals_(and_how_many_O_each_has)": "Ga at 2.30 Å (4 O)", "Bader_charge_e": -0.18, "spin": 0.77}], "moving_O's_metals": "Ga at 2.30 Å (4 O)", "atoms_within_3.5_Å_of_the_moving_O_xyz": "O 0.00 0.00 0.00; O 0.72 0.83 -0.58; Ga -1.69 1.43 -0.63; O 2.51 -0.52 0.14; O 0.15 -1.31 -2.22; O -0.84 2.32 0.77; O -2.52 -0.23 -0.87; Ga 1.72 -0.89 1.86; Zn -1.49 -1.79 -1.43; Ga 1.87 -1.46 -1.46; O 0.75 0.44 2.68; Ga 0.61 2.08 1.87; O -0.91 1.91 -2.24; O 0.54 -2.26 2.20; O 1.23 -2.96 -0.43; Ga -0.03 -3.29 0.81; Ga 3.21 1.21 0.12; O -1.79 -2.94 0.29; In 0.13 0.45 -3.44", "imaginary_wavenumber_cm⁻¹": 94}, "end": {"it_is": "a triplet O₂ molecule", "bonds": ["O–O at 1.209 Å"], "its_anions": [{"atom": "O", "its_metals_(and_how_many_O_each_has)": "none", "Bader_charge_e": -0.12, "spin": 0.85}, {"atom": "O", "its_metals_(and_how_many_O_each_has)": "none", "Bader_charge_e": -0.02, "spin": 0.94}]}, "end_over_the_start_eV": {"r²SCAN": 0.63, "HSE06": 0.66, "DD-PBE0": 0.64, "HISS": 0.56, "HSE06, relaxed": 0.66}, "barrier_eV": {"r²SCAN": 1.78, "HSE06": 1.96, "DD-PBE0": 1.97, "HISS": 1.97, "HSE06, relaxed": 1.93}, "barrier's_range_across_methods": {"eV": 0.18, "percent_of_their_mean": 9}, "zero-point_change_eV": 0.04, "rates": {"100 °C": {"prefactor_THz": 0.11, "log10_of_the_rate_per_second": {"r²SCAN": -13.0, "HSE06": -15.4, "DD-PBE0": -15.5, "HISS": -15.5, "HSE06, relaxed": -15.0}, "range_in_decades": 2.5}, "250 °C": {"prefactor_THz": 0.13, "log10_of_the_rate_per_second": {"r²SCAN": -6.1, "HSE06": -7.8, "DD-PBE0": -7.8, "HISS": -7.8, "HSE06, relaxed": -7.5}, "range_in_decades": 1.8}, "400 °C": {"prefactor_THz": 0.13, "log10_of_the_rate_per_second": {"r²SCAN": -2.2, "HSE06": -3.6, "DD-PBE0": -3.6, "HISS": -3.6, "HSE06, relaxed": -3.3}, "range_in_decades": 1.4}}}], "barriers_of_the_other_hops_that_were_found,_in_r²SCAN_at_the_lower_cutoff_eV": [2.44], "notes": ["In r²SCAN, HSE06, DD-PBE0, HISS and relaxed HSE06, another charge's lowest form lies under the top of every hop that was found, so it may sooner change its charge in a film that has free electrons. Doing so in place may take more."]}], "note_on_the_runs": "A run of rough relaxations has up to four, with the time of all and the steps of the longest.", "run_times": ["rough r²SCAN relaxations of a search, in our DFT code, 3 runs (170 atoms): 1,226 to 2,891 s each on 8 vCPUs (AMD EPYC, Intel Xeon).", "rough r²SCAN bands, with their saddles and descents, in our DFT code, 8 runs (170 atoms): 2,718 to 18,214 s each on 8 vCPUs (AMD EPYC, Intel Xeon).", "r²SCAN saddle search and single point, in our DFT code (170 atoms): 1,432 s on 16 vCPUs (Intel Xeon).", "single points in HSE06, DD-PBE0, HISS, with the search for lower states, in our DFT code (170 atoms): 205 s on one H100.", "HSE06 saddle search and single point, in our DFT code (170 atoms): 101 s on one H100.", "r²SCAN relaxation and single point, in our DFT code (170 atoms): 420 s on 16 vCPUs (AMD EPYC).", "single points in HSE06, DD-PBE0, HISS, with the search for lower states, in our DFT code (170 atoms): 5,665 s on 32 vCPUs (Intel Xeon).", "HSE06 relaxation and single point, in our DFT code (170 atoms): 1,487 s on 32 vCPUs (AMD EPYC).", "the whole cell's rough r²SCAN force constants, by finite differences, in our DFT code (170 atoms): 17,342 s on 8 vCPUs (Intel Xeon).", "the whole cell's rough r²SCAN force constants, by finite differences, in our DFT code (170 atoms): 298 s on one H100."]}